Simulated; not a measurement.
{"material": "P4₂/m PdS(110) on Fd-3m Si(110)", "family": "junctions of semiconductors and insulators", "design": {"substrate": "Si", "film": "PdS", "fit": 1}, "method": "One abrupt interface between two stoichiometric slabs in vacuum, at 0 K, with the film strained to the substrate. Indices are on the axes of each space group's standard setting. Each crystal was relaxed beforehand in r²SCAN+rVV10 in VASP. The learned potential PET-MAD ranked its faces and endings, and with D3 chose the arrangement, and but for magnetic metals and some other magnets set the film's thinning and inner displacements and each slab's far face, which DFT holds as they are. r²SCAN+rVV10 in our DFT code (PAW, 480 eV, dipole correction) relaxed up to 6 Å on each side of the interface, and the same atoms of each slab alone, for up to three pairs of endings. The values are those of the pair with the highest work of separation less the cost of its two cuts, which is the potential's less what the bare slabs gain in DFT. Band edges are those of the unstrained bulk crystals in HSE06, plus any spin–orbit shift from r²SCAN in VASP, lined up by the atoms' potentials in each slab's middle, and followed to the interface along any field there.", "check_against_measurements": {"summary": "The valence offsets were compared with published measurements on 103 pairs, whatever face was measured, and the conduction offsets on 40, many of them derived from measured gaps. They were 0.91 and 0.93 eV off (root mean square). Half of the valence offsets were within 0.38 eV, but 19 missed by over 1 eV, and the worst by 3.9 eV. Sorted afterwards, those with a face that is said to be made neutral by a partly filled plane, or with a warning of a field, did no better than predicting no change, and those with a gap of over 6 eV were about 1.2 eV off. The work and the dipole are unchecked. About a fifth of the library was added after this comparison: most of its magnets, ordered alloys and semimetals, every crystal of over 24 atoms, and those with Pr, Nd or a noble gas.", "properties": {"valence offset": {"bar": "missed, with a mean error in a change of 0.92 eV, against a bar of 0.35 and 1.76 for predicting no change", "least_change_taken_as_resolved": "0.95 eV"}, "conduction offset": {"bar": "missed, with a mean error in a change of 0.70 eV, against a bar of 0.35 and 1.42 for predicting no change", "least_change_taken_as_resolved": "0.95 eV"}}}, "known_limit": "Our DFT code often warns that a k-mesh, which is shifted off Γ, lacks the crystal's symmetry. For 107 bulk crystals with that warning, the HSE06 gaps were within 0.1 eV of VASP's. Its effect on the slabs is untested.", "warnings": ["Nothing tests how far the two crystals would react in time, or whether this interface could be grown. Other faces, endings or oxygen contents can give very different values."], "caution": "Some of these results are doubtful; see the notes after them.", "substrate": {"formula": "Si", "space_group": "Fd-3m", "lattice_lengths_A": [5.431, 5.431, 5.431], "face": "(110)", "cells_in_the_ending": 1, "outer_planes_before_relaxing": "Si₂, Si₂ at 1.9 Å", "hse06_gap_eV": 1.12, "r2scan_rvv10_gap_without_spin_orbit_coupling_eV": 0.72, "spin_orbit_coupling_included": false, "bare_ionisation_energy_eV": 5.51, "bare_electron_affinity_eV": 4.39}, "film": {"formula": "PdS", "space_group": "P4_2/m", "lattice_lengths_A": [6.448, 6.448, 6.615], "face": "(110)", "cells_in_the_ending": 1, "outer_planes_before_relaxing": "PdS₂, Pd₂ at 1.2 Å, S₂ at 1.8 Å, Pd₂ at 2.3 Å (the cut goes through a plane of Pd₂S₄, and leaves it partly filled, with PdS₂)", "on_the_relaxed_bare_face": "each element's outermost atom lies at a depth of 0.0 Å for S and 0.3 Å for Pd", "note": "The lattice lengths are the unstrained crystal's, and the bare levels the strained film's.", "hse06_gap_eV": 0.88, "r2scan_rvv10_gap_without_spin_orbit_coupling_eV": 0.17, "spin_orbit_coupling_included": true, "bare_ionisation_energy_eV": 6.75, "bare_electron_affinity_eV": 5.87}, "fit": "1 cell of PdS(110) on 3 of Si(110), with [001] along [1-1-2], in 62.6 Å² and 158 atoms; the film is strained by +3.2% and +0.5% in the plane and −1.9% along its normal", "values": {"valence_offset_eV": -0.5, "conduction_offset_eV": -0.74, "work_of_separation_J_per_m2": 2.01, "shortest_distance_across_A": 2.15, "interface_dipole_eV": 0.73, "alignment": "staggered (type II), with the lower conduction edge in PdS and the higher valence edge in Si"}, "standard_errors": {"valence_offset_eV": 0.2, "conduction_offset_eV": 0.2, "interface_dipole_eV": 0.2}, "definitions": {"valence_offset_eV": "The film's valence edge less the substrate's.", "conduction_offset_eV": "The film's conduction edge less the substrate's.", "work_of_separation_J_per_m2": "The energy to part the interface into two relaxed slabs, with the film still strained.", "shortest_distance_across_A": "The shortest distance between an atom of the substrate and one of the film.", "interface_dipole_eV": "How far joining raises the film's levels against the substrate's, from where a common vacuum level puts them.", "standard_errors": "Rough allowances for tied endings, a field in a slab, charge in r²SCAN's bands or a semimetal's gap on the k-mesh. They aren't statistical, and leave out the method's own error."}, "search": ["the learned potential PET-MAD, with D3's dispersion, relaxed 32 placings, and has a work of separation of 1.97 J/m² for this one", "Si ends, before relaxing and in one cell of its face, in Si₂, Si₂ at 1.9 Å", "PdS ends, before relaxing and in one cell of its face, in PdS₂, Pd₂ at 1.2 Å, S₂ at 1.8 Å, Pd₂ at 2.3 Å (the cut goes through a plane of Pd₂S₄, and leaves it partly filled, with PdS₂)", "the far face of Si, away from the interface, is capped with hydrogen, which the count of atoms includes"], "other_endings": [], "bonding": "shortest distance across 2.15 Å (S–Si, the film's atom first); contacts within 1.17 times their covalent radii and 0.7 Å of both atoms' shortest: S–Si 4.8 per nm² at 2.15–2.52 Å, Pd–Si 9.6 per nm² at 2.38–2.70 Å", "structure": {"cell_A": [[3.84, 5.431, 0.0], [-7.681, 5.431, 0.0], [0.0, 0.0, 60.48]], "symbols": "Si Si Si Si Si Si Si Si Si Si Si Si Si Si Si Si Si Si Si Si Si Si Si Si H H Si Si Si Si Si Si Si Si Si Si Si Si Si Si Si Si Si Si Si Si Si Si Si Si H H Si Si Si Si Si Si Si Si Si Si Si Si Si Si Si Si Si Si Si Si Si Si Si Si H H Pd S S Pd Pd S S Pd Pd S S Pd Pd S S Pd Pd S S Pd Pd S S Pd Pd S S Pd Pd S S Pd Pd S S Pd Pd S S Pd Pd S S Pd Pd S S Pd Pd S S Pd Pd S S Pd Pd S S Pd Pd S S Pd Pd S S Pd Pd S S Pd Pd S S Pd Pd S S Pd", "substrate_atoms": 78, "positions_from_the_learned_potential_A": [[-3.83, 6.79, 8.76], [-1.91, 5.45, 8.76], [-5.75, 4.08, 10.66], [-3.83, 8.15, 10.66], [-3.84, 6.79, 12.57], [-1.92, 5.44, 12.57], [-1.92, 9.5, 14.48], [-3.84, 8.15, 14.48], [-3.84, 6.79, 16.4], [-1.92, 5.43, 16.4], [-5.76, 4.07, 18.32], [-3.84, 8.15, 18.32], [-3.84, 6.79, 20.24], [-1.92, 5.43, 20.24], [-1.92, 9.5, 22.16], [-3.84, 8.15, 22.16], [-3.84, 6.79, 24.08], [-1.92, 5.43, 24.08], [-1.92, 9.5, 26.0], [-3.83, 8.14, 25.98], [-3.8, 6.64, 27.78], [-1.92, 5.28, 28.12], [-1.9, 9.45, 29.74], [-3.74, 8.03, 29.59], [-3.83, 7.65, 7.54], [-1.91, 4.58, 7.54], [0.01, 1.35, 8.76], [-5.75, 5.45, 8.76], [1.93, 4.08, 10.66], [0.01, 2.72, 10.66], [0.0, 1.36, 12.57], [-5.76, 5.44, 12.57], [1.92, 4.07, 14.48], [0.0, 2.72, 14.48], [0.0, 1.36, 16.4], [-5.76, 5.43, 16.4], [1.92, 4.07, 18.32], [0.0, 2.72, 18.32], [-0.0, 1.36, 20.24], [-5.76, 5.43, 20.24], [1.92, 4.07, 22.16], [0.0, 2.72, 22.16], [0.0, 1.36, 24.08], [-5.76, 5.43, 24.08], [1.93, 4.09, 25.96], [0.01, 2.76, 25.95], [0.01, 1.47, 27.88], [-5.79, 5.46, 27.9], [2.11, 4.1, 29.49], [0.04, 2.95, 29.73], [0.01, 2.22, 7.54], [-5.75, 4.58, 7.54], [0.01, 6.79, 8.76], [1.93, 5.45, 8.76], [-1.91, 4.08, 10.66], [-3.83, 2.72, 10.66], [0.0, 6.79, 12.57], [1.92, 5.44, 12.57], [-1.92, 4.07, 14.48], [0.0, 8.15, 14.48], [-0.0, 6.79, 16.4], [1.92, 5.43, 16.4], [-1.92, 4.07, 18.32], [-3.84, 2.72, 18.32], [-0.0, 6.79, 20.24], [1.92, 5.43, 20.24], [-1.92, 4.07, 22.16], [-3.84, 2.72, 22.16], [0.0, 6.79, 24.08], [1.92, 5.43, 24.08], [-1.94, 4.06, 26.06], [-0.02, 8.1, 26.1], [-0.06, 6.77, 28.12], [1.94, 5.57, 27.75], [-2.06, 4.03, 30.29], [-0.12, 7.95, 30.27], [0.01, 7.65, 7.54], [1.93, 4.58, 7.54], [-6.11, 4.78, 52.01], [-4.27, 9.69, 52.94], [-6.27, 6.85, 52.94], [-0.74, 0.99, 51.92], [-4.58, 7.78, 51.61], [-0.79, 3.24, 51.38], [0.97, 5.72, 51.38], [-0.68, 7.12, 50.68], [-2.66, 4.32, 50.68], [-2.63, 8.4, 50.34], [-4.51, 5.73, 50.34], [1.01, 3.83, 49.97], [-6.65, 5.17, 49.44], [0.62, 1.91, 48.61], [2.69, 4.83, 48.61], [-1.7, 1.67, 48.58], [-3.67, 7.14, 48.6], [-0.18, 6.91, 48.47], [-2.29, 3.92, 48.47], [-4.44, 3.61, 47.55], [-0.63, 4.99, 47.27], [-4.54, 5.86, 46.84], [-2.76, 8.38, 46.85], [3.1, 4.4, 46.34], [1.17, 1.67, 46.34], [1.13, 5.64, 45.83], [-0.66, 3.13, 45.83], [-2.78, 6.51, 45.4], [-2.82, 2.47, 45.13], [-3.21, 4.59, 44.14], [-1.11, 7.56, 44.14], [-5.55, 4.39, 44.1], [0.21, 4.39, 44.1], [-4.04, 9.63, 44.06], [-6.15, 6.66, 44.06], [-0.6, 0.89, 43.07], [-4.47, 7.71, 42.8], [-0.7, 3.15, 42.37], [1.08, 5.67, 42.37], [-0.74, 7.12, 41.86], [-2.68, 4.39, 41.86], [-2.71, 8.36, 41.35], [-4.5, 5.84, 41.35], [1.06, 3.8, 40.93], [-6.66, 5.19, 40.66], [0.63, 1.88, 39.66], [2.73, 4.84, 39.67], [-1.71, 1.68, 39.63], [-3.63, 7.11, 39.63], [-0.2, 6.92, 39.59], [-2.31, 3.95, 39.59], [-4.44, 3.61, 38.6], [-0.63, 4.99, 38.32], [-4.54, 5.86, 37.9], [-2.76, 8.38, 37.9], [3.1, 4.4, 37.39], [1.17, 1.67, 37.39], [1.13, 5.64, 36.88], [-0.66, 3.13, 36.88], [-2.78, 6.51, 36.45], [-2.82, 2.47, 36.21], [-3.18, 4.56, 35.19], [-1.1, 7.54, 35.17], [-5.52, 4.37, 35.14], [0.19, 4.43, 35.18], [-4.03, 9.6, 35.12], [-6.1, 6.63, 35.13], [-0.55, 0.9, 34.18], [-4.39, 7.63, 33.86], [-0.65, 3.11, 33.47], [1.05, 5.88, 33.57], [-0.61, 7.34, 32.76], [-2.56, 4.28, 32.84], [-2.69, 8.33, 32.41], [-4.32, 5.69, 32.42], [1.22, 3.93, 32.37], [-6.54, 5.16, 31.73], [1.37, 1.95, 31.1], [2.66, 5.33, 31.16], [-2.59, 6.4, 30.96]], "relaxed_positions_A": [[-3.83, 6.79, 8.76], [-1.91, 5.45, 8.76], [-5.75, 4.08, 10.66], [-3.83, 8.15, 10.66], [-3.84, 6.79, 12.57], [-1.92, 5.44, 12.57], [-1.92, 9.5, 14.48], [-3.84, 8.15, 14.48], [-3.84, 6.79, 16.4], [-1.92, 5.43, 16.4], [-5.76, 4.07, 18.32], [-3.84, 8.15, 18.32], [-3.84, 6.79, 20.24], [-1.92, 5.43, 20.24], [-1.92, 9.5, 22.16], [-3.84, 8.15, 22.16], [-3.84, 6.79, 24.08], [-1.92, 5.43, 24.08], [-1.91, 9.5, 26.0], [-3.82, 8.15, 26.01], [-3.76, 6.69, 27.88], [-1.91, 5.28, 28.15], [-1.87, 9.47, 29.69], [-3.76, 8.13, 29.7], [-3.83, 7.65, 7.54], [-1.91, 4.58, 7.54], [0.01, 1.35, 8.76], [-5.75, 5.45, 8.76], [1.93, 4.08, 10.66], [0.01, 2.72, 10.66], [0.0, 1.36, 12.57], [-5.76, 5.44, 12.57], [1.92, 4.07, 14.48], [0.0, 2.72, 14.48], [0.0, 1.36, 16.4], [-5.76, 5.43, 16.4], [1.92, 4.07, 18.32], [0.0, 2.72, 18.32], [0.0, 1.36, 20.24], [-5.76, 5.43, 20.24], [1.92, 4.07, 22.16], [0.0, 2.72, 22.16], [0.0, 1.36, 24.08], [-5.76, 5.43, 24.08], [1.93, 4.07, 25.95], [0.0, 2.77, 25.94], [0.03, 1.44, 27.83], [-5.74, 5.49, 27.87], [2.09, 4.14, 29.5], [0.05, 2.88, 29.69], [0.01, 2.22, 7.54], [-5.75, 4.58, 7.54], [0.01, 6.79, 8.76], [1.93, 5.45, 8.76], [-1.91, 4.08, 10.66], [-3.83, 2.72, 10.66], [0.0, 6.79, 12.57], [1.92, 5.44, 12.57], [-1.92, 4.07, 14.48], [0.0, 8.15, 14.48], [0.0, 6.79, 16.4], [1.92, 5.43, 16.4], [-1.92, 4.07, 18.32], [-3.84, 2.72, 18.32], [0.0, 6.79, 20.24], [1.92, 5.43, 20.24], [-1.92, 4.07, 22.16], [-3.84, 2.72, 22.16], [0.0, 6.79, 24.08], [1.92, 5.43, 24.08], [-1.94, 4.07, 26.08], [-0.01, 8.11, 26.08], [-0.07, 6.76, 28.07], [1.94, 5.58, 27.73], [-2.04, 3.83, 30.3], [-0.15, 7.9, 30.21], [0.01, 7.65, 7.54], [1.93, 4.58, 7.54], [-6.21, 4.68, 51.89], [-4.38, 9.59, 52.82], [-6.38, 6.75, 52.82], [-0.85, 0.89, 51.8], [-4.69, 7.68, 51.49], [-0.89, 3.14, 51.27], [0.86, 5.62, 51.27], [-0.79, 7.02, 50.56], [-2.77, 4.22, 50.56], [-2.74, 8.3, 50.23], [-4.62, 5.63, 50.23], [0.9, 3.73, 49.85], [-6.76, 5.07, 49.32], [0.51, 1.81, 48.5], [2.58, 4.73, 48.5], [-1.81, 1.57, 48.47], [-3.78, 7.03, 48.49], [-0.28, 6.81, 48.36], [-2.4, 3.82, 48.36], [-4.55, 3.5, 47.43], [-0.74, 4.89, 47.16], [-4.65, 5.76, 46.73], [-2.87, 8.28, 46.73], [2.99, 4.3, 46.22], [1.06, 1.57, 46.22], [1.02, 5.54, 45.71], [-0.76, 3.02, 45.71], [-2.89, 6.41, 45.29], [-2.93, 2.37, 45.02], [-3.32, 4.49, 44.02], [-1.21, 7.46, 44.02], [-5.66, 4.29, 43.99], [0.1, 4.29, 43.98], [-4.15, 9.53, 43.95], [-6.26, 6.56, 43.95], [-0.71, 0.79, 42.96], [-4.58, 7.61, 42.68], [-0.81, 3.04, 42.25], [0.97, 5.56, 42.26], [-0.85, 7.02, 41.75], [-2.78, 4.29, 41.75], [-2.82, 8.25, 41.24], [-4.61, 5.74, 41.24], [0.95, 3.7, 40.81], [-6.77, 5.08, 40.54], [0.52, 1.77, 39.55], [2.63, 4.74, 39.55], [-1.81, 1.58, 39.51], [-3.74, 7.01, 39.51], [-0.31, 6.82, 39.48], [-2.42, 3.84, 39.47], [-4.55, 3.5, 38.49], [-0.74, 4.89, 38.21], [-4.65, 5.76, 37.78], [-2.87, 8.28, 37.78], [2.99, 4.3, 37.28], [1.06, 1.57, 37.28], [1.02, 5.54, 36.76], [-0.76, 3.02, 36.76], [-2.89, 6.41, 36.34], [-2.94, 2.37, 36.08], [-3.29, 4.46, 35.08], [-1.24, 7.45, 35.01], [-5.65, 4.26, 35.0], [0.07, 4.35, 35.06], [-4.15, 9.49, 34.98], [-6.2, 6.52, 35.01], [-0.66, 0.81, 34.06], [-4.51, 7.51, 33.69], [-0.69, 3.01, 33.34], [0.91, 5.82, 33.44], [-0.78, 7.26, 32.56], [-2.58, 4.16, 32.72], [-2.94, 8.21, 32.09], [-4.36, 5.55, 32.29], [1.19, 3.88, 32.27], [-6.59, 5.11, 31.7], [1.42, 1.86, 31.02], [2.62, 5.41, 31.15], [-2.59, 6.12, 30.62]], "largest_force_eV_per_A": 0.033}, "notes_on_the_results": {"warnings": ["Alone, the slab of Si has states deep in its gap, as a face that isn't fully reconstructed does. Its bare levels, the dipole and the work may therefore be far from a real surface's, and so may the line-up where the crystals hardly bond.", "PdS's bare levels, and so the dipole, are those of its partly filled plane, and may be far from a real surface's. So may the line-up, where the crystals hardly bond.", "In r²SCAN's narrower gaps the two crystals' bands overlap, so charge that passes between them may make the offsets too small.", "The joined cell has rearranged, moving an atom of Pd in PdS by 1.5 Å, and another search could end elsewhere."]}, "run_times": ["structure search with the learned potential PET-MAD and D3 (158 atoms): 334 s on 16 vCPUs (Intel Xeon).", "r²SCAN+rVV10 potentials and edges of a bulk crystal in our DFT code, 2 runs (2 to 16 atoms): 5 to 8 s each on 16 vCPUs (Intel Xeon).", "HSE06 band edges of a bulk crystal in our DFT code, 2 runs (2 to 16 atoms): 6 to 10 s each on 16 vCPUs (AMD EPYC, Intel Xeon).", "r²SCAN+rVV10 relaxation of a slab in our DFT code, 3 runs (78 to 158 atoms): 100 to 1,630 s each on 16 vCPUs (AMD EPYC).", "r²SCAN+rVV10 single point of a slab in our DFT code, 3 runs (78 to 158 atoms): 24 to 193 s each on 16 vCPUs (AMD EPYC)."]}